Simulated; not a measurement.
{"property": "nucleation of a metal on a surface: a small cluster, flat against heaped", "metal": "In", "atoms": 4, "substrate": "monolayer 1T-HfS₂", "series": ["In clusters on monolayer 1T-HfS₂, by the number of atoms", "Clusters of 4 atoms on monolayer 1T-HfS₂, by the metal", "Clusters of 4 In atoms, by the substrate"], "slab": "It's one free-standing layer. Its cell has 48 atoms.", "method": "Plane-wave PAW DFT, with a dipole correction, a 2×2 k-mesh and 0.03 eV of Gaussian smearing, from which the energies are extrapolated to none. r²SCAN+rVV10 (cutoff 450 eV) chose the structures. PBEsol (420 eV) and rev-vdW-DF2 (420 eV) relaxed those again wherever they give a value, with no wider search. Each of these has its own lattice constant. HSE06+D3(BJ) (420 eV) gives single points on r²SCAN+rVV10's structures. In the DFT code each final energy had a search for lower electronic states with collinear spins, which doesn't try every magnetic order. There is no spin–orbit, zero-point or thermal term, and no vibrations were calculated. The free atom is in each method's lowest state, which needn't be the real atom's.", "search": "The learned potentials PET-MAD-S v1.6.0 and PET-OMat-S v1.0.0 (with D3) and a third one relaxed 450 random, grown and altered starts, and any that split or came within 4.3 Å of its periodic image was dropped. r²SCAN+rVV10 at 450 eV on a 1×1 k-mesh shifted off Γ began to relax 18 of their low structures, and went on with 8, of which 4 had the full settings. A potential also chose some of the relaxations' steps, but every structure here ends on DFT's own forces (at most 0.06 eV/Å, or 0.08 in the other relaxed methods).", "definitions": "A cluster is heaped if an atom sits on top of others, or stands over 1.2 Å above one and clearly further from the slab, so an upright one counts. Any other is called flat, and can be tilted, puckered or even three-dimensional. Either may be a saddle. One under which a bond of the slab has parted counts apart, as reacted. Reactions, alloying and defects weren't searched for. But for their difference, the energies are of the lower of flat and heaped, and a positive binding is a gain.", "known_errors": "This method missed our own marks against measurements. In r²SCAN+rVV10, dimers' binding on metals had a median error of 47% (0.09 eV; always guessing the measured median gives 34%), too strong in 6 of 14, with the right sign in 10 of 11 changes over 0.1 eV. Lone atoms' binding, nearly all on metals, had a median error of 26% (0.53 eV; always guessing the measured median gives 15%), too strong in 21 of 26, with the right sign in 48 of 62 changes over 0.1 eV. Whether the flat cluster of six is the lower gave the observed wetting in 50 of 59 pairs, and wrongly said 'wets' in 9 and 'does not wet' in 0, while guessing that metals alone are wetted gets 50. No nitride, silica or passivated face was among these. A search of twice the effort from another seed, on 25 random pairs of this sort, ended over 0.1 eV lower for 8 of 129 structures and as much higher for 1 (by at most 1.2 eV, or 11% of that one's binding against free atoms). It found 6 forms that the first hadn't, and missed 3. With a denser mesh (and a metal one layer thicker) or a wider sheet, the binding per atom of 12 clusters of four against free atoms moved by at most 0.09 eV (2%). Heaped less flat moved by at most 0.11 eV (10% of its mean size), but for one case whose new search missed the lowest heap, by 2.0 eV.", "doubts": ["Some of these results are doubtful; see the notes after them."], "energies_eV": {"heaped less flat, for the whole cluster (positive if flat is lower)": {"r²SCAN+rVV10": 0.79, "PBEsol": 0.79, "rev-vdW-DF2": 0.98, "HSE06+D3(BJ)": 0.83}, "binding per atom, against lone adatoms": {"r²SCAN+rVV10": -0.16, "PBEsol": -0.16, "rev-vdW-DF2": -0.19, "HSE06+D3(BJ)": -0.17}, "binding of the last atom, against a lone adatom": {"r²SCAN+rVV10": -0.27, "PBEsol": -0.26, "rev-vdW-DF2": -0.32}, "binding per atom, against free atoms": {"r²SCAN+rVV10": 2.1, "PBEsol": 2.35, "rev-vdW-DF2": 2.15, "HSE06+D3(BJ)": 2.12}, "binding against two clusters, of 2 and 2 atoms": {"r²SCAN+rVV10": -0.29, "PBEsol": -0.28, "HSE06+D3(BJ)": -0.27}}, "agreement_on_the_sign": {"heaped less flat, for the whole cluster (positive if flat is lower)": "all 4 methods agree", "binding per atom, against lone adatoms": "all 4 methods agree"}, "structures_in_r²SCAN+rVV10": {"surface_cell_ang": [[14.53, 0.0], [7.27, 12.59]], "flat": {"shape": "planar", "raised_atoms": 0, "distances_between_neighbours_ang": [3.7, 3.73, 3.8], "each_atom's_nearest_in_the_slab_ang": ["S 2.82, S 2.83, S 2.98", "S 2.81, S 2.91, S 2.95", "S 2.79, S 2.91, S 2.95", "S 2.81, S 2.83, S 3.00"], "heights_over_the_clean_slab's_highest_atom_but_H_ang": [2.01, 2.02, 2.0, 2.0], "largest_move_of_a_slab_atom_but_H_ang": 0.18, "bader_charge_e": 2.55, "atoms'_Hirshfeld_moments_muB": [0.0, 0.0, 0.0, 0.0], "moment_of_the_cell_muB": 0.0, "work_function_eV": 3.76, "binding_within_the_cluster_lifted_off_and_frozen_eV": 2.66, "binding_of_that_frozen_cluster_to_the_slab_eV": 5.73, "distance_to_its_periodic_image_ang": 6.3, "atoms_from_its_middle_ang": ["In -3.24 -4.01 0.00", "In -1.42 -0.76 0.02", "In 0.43 2.45 -0.01", "In 4.23 2.33 -0.01"], "nearest_slab_atoms_ang": ["S -1.29 3.38 -1.98", "S 5.88 3.40 -2.00", "S -3.12 0.25 -1.98", "S -3.17 -5.99 -2.01", "S -4.93 -2.89 -1.97", "S 4.10 0.32 -2.00", "S -1.37 -2.84 -2.01", "S 2.29 3.39 -2.04", "S 0.45 0.29 -2.02"]}, "heaped": {"shape": "three-dimensional", "raised_atoms": 1, "distances_between_neighbours_ang": [3.13, 3.14, 3.2, 3.75, 3.8, 3.81], "each_atom's_nearest_in_the_slab_ang": ["S 4.67", "S 2.78, S 2.91, S 2.91", "S 2.72, S 2.86, S 2.90", "S 2.73, S 2.86, S 2.91"], "heights_over_the_clean_slab's_highest_atom_but_H_ang": [4.22, 1.97, 1.92, 1.93], "largest_move_of_a_slab_atom_but_H_ang": 0.18, "bader_charge_e": 1.99, "atoms'_Hirshfeld_moments_muB": [0.2, 0.1, 0.1, 0.1], "moment_of_the_cell_muB": 0.9, "work_function_eV": 3.86, "binding_within_the_cluster_lifted_off_and_frozen_eV": 4.54, "binding_of_that_frozen_cluster_to_the_slab_eV": 3.06, "distance_to_its_periodic_image_ang": 10.7, "atoms_from_its_middle_ang": ["In 0.05 -0.03 1.71", "In -1.93 1.12 -0.53", "In 0.00 -2.16 -0.59", "In 1.88 1.08 -0.58"], "nearest_slab_atoms_ang": ["S -0.04 -4.10 -2.51", "S 3.53 2.10 -2.51", "S -3.63 2.10 -2.50", "S 1.75 -1.00 -2.54", "S -1.83 -1.00 -2.52", "S -0.04 2.10 -2.52"]}}, "states_in_HSE06+D3(BJ)": {"flat": {"moment_of_the_cell_muB": 0.0, "work_function_eV": 3.54}, "heaped": {"moment_of_the_cell_muB": 1.0, "work_function_eV": 3.68}, "clean slab": {"band_edges_from_the_vacuum_on_a_3x3_mesh_through_Gamma_eV": [-7.02, -4.89]}, "D3's_part_of_heaped_less_flat_which_can_jump_with_coordination_eV": 0.15}, "lone_adatom": {"binding_against_the_free_atom_eV": {"r²SCAN+rVV10": 2.26, "PBEsol": 2.51, "rev-vdW-DF2": 2.34, "HSE06+D3(BJ)": 2.28}, "in_r²SCAN+rVV10": {"each_atom's_nearest_in_the_slab_ang": ["S 2.89, S 2.89, S 2.89"], "heights_over_the_clean_slab's_highest_atom_but_H_ang": [2.0], "largest_move_of_a_slab_atom_but_H_ang": 0.09, "bader_charge_e": 0.75, "atoms'_Hirshfeld_moments_muB": [0.0], "moment_of_the_cell_muB": 0.0, "work_function_eV": 4.58}}, "free_atom's_unpaired_electrons": {"r²SCAN+rVV10": 1.0, "PBEsol": 1.0, "rev-vdW-DF2": 1.0, "HSE06+D3(BJ)": 1.0}, "clean_slab_in_r²SCAN+rVV10": {"band_edges_from_the_vacuum_on_a_3x3_mesh_through_Gamma_eV": [-6.71, -5.08]}, "other_runs": "Those of the lone adatom, the clean slab and the other references are in this pair's record of two atoms, and each smaller cluster's in its own.", "notes_on_the_results": {"doubts": ["With 4 In a learned potential gave a lower structure that came too near its periodic image, such as an endless chain, so a larger cell may hold a lower and longer shape.", "The program questioned the state or energy of the lone adatom in HSE06+D3(BJ) (dispersion_reference_change, excitonic_instability), the flat cluster in HSE06+D3(BJ) (excitonic_instability) and the heaped cluster in HSE06+D3(BJ) (excitonic_instability)."]}, "run_times": ["relaxations with a learned potential, and not DFT, 5 runs (52 atoms): 1 to 15 s each on one shared H100.", "search for a cluster's structures on the learned potential PET-MAD-S v1.6.0 (52 atoms): 117 s on 8 vCPUs (Intel Xeon).", "search for a cluster's structures on the learned potential PET-OMat-S v1.0.0 (52 atoms): 154 s on 8 vCPUs (Intel Xeon).", "r²SCAN+rVV10 points of a first look at a cluster, in the DFT code, 5 runs (52 atoms): 12 to 31 s each on one H100.", "r²SCAN+rVV10 points of a first look at a cluster (first steps chosen on PET-OMat-S v1.0.0, corrected to them), in the DFT code, 5 runs (52 atoms): 17 to 21 s each on one H100.", "r²SCAN+rVV10 points of a first look at a cluster (first steps chosen on PET-MAD-S v1.6.0, corrected to them), in the DFT code, 8 runs (52 atoms): 18 to 38 s each on one H100.", "r²SCAN+rVV10 points that relax a cluster (first steps chosen on PET-MAD-S v1.6.0, corrected to them), in the DFT code, 2 runs (52 atoms): 17 to 28 s each on one H100.", "r²SCAN+rVV10 points that relax a cluster, in the DFT code, 3 runs (52 atoms): 10 to 25 s each on one H100.", "r²SCAN+rVV10 points that relax a cluster (first steps chosen on PET-OMat-S v1.0.0, corrected to them), in the DFT code (52 atoms): 29 s on one H100.", "r²SCAN+rVV10 points that relax a cluster, with the search for lower states (first steps chosen on PET-MAD-S v1.6.0, corrected to them), in the DFT code, 2 runs (52 atoms): 34 to 39 s each on one H100.", "r²SCAN+rVV10 points that relax a cluster, with the search for lower states (first steps chosen on PET-OMat-S v1.0.0, corrected to them), in the DFT code (52 atoms): 43 s on one H100.", "r²SCAN+rVV10 points that relax a cluster, with the search for lower states, in the DFT code (52 atoms): 55 s on one H100.", "PBEsol points that relax a cluster, with the search for lower states (first steps chosen on PET-MAD-S v1.6.0, corrected to them), in the DFT code (52 atoms): 42 s on one H100.", "rev-vdW-DF2 points that relax a cluster, with the search for lower states (first steps chosen on PET-MAD-S v1.6.0, corrected to them), in the DFT code (52 atoms): 26 s on one H100.", "HSE06+D3(BJ) single point of a cluster on its slab, with the search for lower states, in the DFT code, 2 runs (52 atoms): 42 to 93 s each on one H100.", "r²SCAN+rVV10 single points of a cluster lifted off its slab, with the search for lower states, in the DFT code, 2 runs (4 atoms): 13 to 18 s each on one H100.", "PBEsol points that relax a cluster, with the search for lower states, in the DFT code (52 atoms): 24 s on one H100.", "rev-vdW-DF2 points that relax a cluster, with the search for lower states, in the DFT code (52 atoms): 26 s on one H100."]}